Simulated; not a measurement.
{"material": "F-43m BN(110) on Pnma Bi₂S₃(100)", "family": "junctions of semiconductors and insulators", "design": {"substrate": "Bi2S3", "film": "BN F-43m", "fit": 1}, "method": "One abrupt interface between two stoichiometric slabs in vacuum, at 0 K, with the film strained to the substrate. Indices are on the axes of each space group's standard setting. Each crystal was relaxed beforehand in r²SCAN+rVV10 in VASP. The learned potential PET-MAD ranked its faces and endings, and with D3 chose the arrangement, and but for magnetic metals and some other magnets set the film's thinning and inner displacements and each slab's far face, which DFT holds as they are. r²SCAN+rVV10 in our DFT code (PAW, 480 eV, dipole correction) relaxed up to 6 Å on each side of the interface, and the same atoms of each slab alone, for up to three pairs of endings. The values are those of the pair with the highest work of separation less the cost of its two cuts, which is the potential's less what the bare slabs gain in DFT. Band edges are those of the unstrained bulk crystals in HSE06, plus any spin–orbit shift, lined up by the atoms' potentials in each slab's middle, and followed to the interface along any field there. The spin–orbit shifts of Bi₂S₃ are HSE06's own, on that build. They're how far the whole zone's edges move, against the mean potential, when the coupling is turned on.", "check_against_measurements": {"summary": "The valence offsets were compared with published measurements on 103 pairs, whatever face was measured, and the conduction offsets on 40, many of them derived from measured gaps. They were 0.91 and 0.93 eV off (root mean square). Half of the valence offsets were within 0.38 eV, but 19 missed by over 1 eV, and the worst by 3.9 eV. Sorted afterwards, those with a face that is said to be made neutral by a partly filled plane, or with a warning of a field, did no better than predicting no change, and those with a gap of over 6 eV were about 1.2 eV off. The work and the dipole are unchecked. About a fifth of the library was added after this comparison: most of its magnets, ordered alloys and semimetals, every crystal of over 24 atoms, and those with Pr, Nd or a noble gas.", "properties": {"valence offset": {"bar": "missed, with a mean error in a change of 0.92 eV, against a bar of 0.35 and 1.76 for predicting no change", "least_change_taken_as_resolved": "0.95 eV"}, "conduction offset": {"bar": "missed, with a mean error in a change of 0.70 eV, against a bar of 0.35 and 1.42 for predicting no change", "least_change_taken_as_resolved": "0.95 eV"}}}, "known_limit": "Our DFT code often warns that a k-mesh, which is shifted off Γ, lacks the crystal's symmetry. For 107 bulk crystals with that warning, the HSE06 gaps were within 0.1 eV of VASP's. Its effect on the slabs is untested.", "warnings": ["Nothing tests how far the two crystals would react in time, or whether this interface could be grown. Other faces, endings or oxygen contents can give very different values."], "caution": "Some of these results are doubtful; see the notes after them.", "substrate": {"formula": "Bi2S3", "space_group": "Pnma", "lattice_lengths_A": [11.379, 3.986, 11.102], "face": "(100)", "cells_in_the_ending": 1, "outer_planes_before_relaxing": "S, Bi at 0.6 Å, S at 1.0 Å, S at 1.9 Å", "on_the_relaxed_bare_face": "each element's outermost atom lies at a depth of 0.0 Å for S and 0.8 Å for Bi", "hse06_gap_eV": 1.47, "r2scan_rvv10_gap_without_spin_orbit_coupling_eV": 1.64, "spin_orbit_coupling_included": true, "bare_ionisation_energy_eV": 6.13, "bare_electron_affinity_eV": 4.66}, "film": {"formula": "BN", "space_group": "F-43m", "lattice_lengths_A": [3.611, 3.611, 3.611], "face": "(110)", "cells_in_the_ending": 1, "outer_planes_before_relaxing": "BN, BN at 1.3 Å, BN at 2.6 Å", "on_the_relaxed_bare_face": "each element's outermost atom lies at a depth of 0.0 Å for N and 0.2 Å for B", "note": "The lattice lengths are the unstrained crystal's, and the bare levels the strained film's.", "hse06_gap_eV": 5.79, "r2scan_rvv10_gap_without_spin_orbit_coupling_eV": 4.96, "spin_orbit_coupling_included": false, "bare_ionisation_energy_eV": 8.1, "bare_electron_affinity_eV": 2.3}, "fit": "9 cells of BN(110) on 2 of Bi₂S₃(100), with [1-1-4] along [010], in 88.5 Å² and 278 atoms; the film is strained by +4.1% and +2.5% in the plane and −0.6% along its normal", "values": {"valence_offset_eV": -1.14, "conduction_offset_eV": 3.18, "work_of_separation_J_per_m2": 0.44, "shortest_distance_across_A": 2.07, "interface_dipole_eV": 0.82, "alignment": "straddling (type I), with the lower conduction edge in Bi₂S₃ and the higher valence edge in Bi₂S₃"}, "standard_errors": {}, "definitions": {"valence_offset_eV": "The film's valence edge less the substrate's.", "conduction_offset_eV": "The film's conduction edge less the substrate's.", "work_of_separation_J_per_m2": "The energy to part the interface into two relaxed slabs, with the film still strained.", "shortest_distance_across_A": "The shortest distance between an atom of the substrate and one of the film.", "interface_dipole_eV": "How far joining raises the film's levels against the substrate's, from where a common vacuum level puts them."}, "search": ["the learned potential PET-MAD, with D3's dispersion, relaxed 32 placings, and has a work of separation of 0.46 J/m² for this one", "Bi₂S₃ ends, before relaxing and in one cell of its face, in S, Bi at 0.6 Å, S at 1.0 Å, S at 1.9 Å", "BN ends, before relaxing and in one cell of its face, in BN, BN at 1.3 Å, BN at 2.6 Å"], "other_endings": [], "bonding": "shortest distance across 2.07 Å (B–S, the film's atom first); contacts within 1.17 times their covalent radii and 0.7 Å of both atoms' shortest: B–S 2.3 per nm² at 2.07–2.15 Å", "structure": {"cell_A": [[7.972, 0.0, 0.0], [0.0, 11.102, 0.0], [0.0, 0.0, 50.4]], "symbols": "S Bi S S Bi Bi S S Bi S S Bi S S Bi Bi S S Bi S S Bi S S Bi Bi S S Bi S S Bi S S Bi Bi S S Bi S S Bi S S Bi Bi S S Bi S S Bi S S Bi Bi S S Bi S S Bi S S Bi Bi S S Bi S S Bi S S Bi Bi S S Bi S B N B N B N B N B N B N B N B N B N B N B N B N B N B N B N B N B N B N B N B N B N B N B N B N B N B N B N B N B N B N B N B N B N B N B N B N B N B N B N B N B N B N B N B N B N B N B N B N B N B N B N B N B N B N B N B N B N B N B N B N B N B N B N B N B N B N B N B N B N B N B N B N B N B N B N B N B N B N B N B N B N B N B N B N B N B N B N B N B N B N B N B N B N B N B N B N B N B N B N", "substrate_atoms": 80, "positions_from_the_learned_potential_A": [[0.99, 2.11, 6.9], [2.98, 0.49, 7.65], [2.98, 5.05, 7.85], [0.99, 9.66, 8.87], [0.99, 3.84, 9.07], [2.98, 7.55, 9.64], [2.98, 1.47, 10.0], [0.99, 6.19, 10.82], [0.99, 10.81, 11.23], [2.98, 9.01, 11.87], [1.0, 3.41, 12.69], [2.99, 5.19, 13.3], [2.99, 0.63, 13.74], [1.0, 6.98, 14.57], [1.0, 1.94, 14.96], [2.99, 9.17, 15.29], [2.99, 4.12, 15.68], [1.0, 10.47, 16.51], [1.0, 5.91, 16.95], [2.99, 7.69, 17.56], [1.0, 2.14, 18.38], [2.99, 0.36, 18.99], [2.99, 4.92, 19.43], [1.0, 9.67, 20.26], [1.0, 3.62, 20.65], [2.99, 7.49, 20.98], [2.99, 1.43, 21.37], [1.0, 6.18, 22.2], [1.0, 10.74, 22.64], [2.99, 8.96, 23.25], [0.99, 3.5, 24.04], [2.96, 5.37, 24.77], [3.01, 0.67, 25.05], [0.92, 7.04, 26.03], [0.95, 2.11, 26.25], [2.98, 9.58, 26.59], [2.86, 4.14, 27.15], [1.03, 10.6, 27.96], [1.04, 5.85, 28.35], [3.03, 7.36, 29.13], [4.98, 2.11, 6.9], [6.97, 0.49, 7.65], [6.97, 5.05, 7.85], [4.98, 9.66, 8.87], [4.97, 3.84, 9.07], [6.97, 7.55, 9.64], [6.97, 1.47, 10.0], [4.98, 6.19, 10.82], [4.98, 10.81, 11.23], [6.97, 9.01, 11.87], [4.98, 3.41, 12.69], [6.98, 5.19, 13.3], [6.98, 0.63, 13.74], [4.98, 6.98, 14.57], [4.98, 1.94, 14.96], [6.98, 9.17, 15.29], [6.98, 4.12, 15.68], [4.98, 10.47, 16.51], [4.98, 5.91, 16.95], [6.98, 7.69, 17.56], [4.98, 2.14, 18.38], [6.98, 0.36, 18.99], [6.98, 4.92, 19.43], [4.98, 9.67, 20.26], [4.98, 3.62, 20.65], [6.98, 7.49, 20.98], [6.98, 1.43, 21.37], [4.98, 6.18, 22.2], [4.98, 10.74, 22.64], [6.98, 8.96, 23.25], [4.91, 3.52, 24.11], [6.92, 5.36, 24.74], [6.9, 0.69, 25.1], [4.97, 6.99, 25.99], [5.0, 2.04, 26.33], [6.93, 9.44, 26.79], [6.99, 4.01, 27.04], [4.94, 10.67, 27.99], [5.07, 5.92, 28.44], [6.8, 7.83, 29.04], [0.46, 0.46, 43.3], [0.28, 10.11, 43.5], [7.28, 9.77, 42.34], [5.99, 10.71, 42.33], [5.07, 10.39, 40.99], [0.2, 10.09, 41.01], [7.29, 9.78, 39.75], [5.96, 10.7, 39.75], [0.65, 0.53, 38.48], [0.2, 10.09, 38.48], [7.29, 9.78, 37.22], [5.96, 10.7, 37.22], [5.08, 10.39, 35.95], [0.2, 10.09, 35.95], [7.29, 9.78, 34.68], [5.96, 10.7, 34.68], [5.07, 10.39, 33.43], [0.19, 10.08, 33.43], [7.27, 9.77, 32.1], [5.98, 10.72, 32.1], [4.88, 10.32, 31.11], [0.26, 10.11, 30.94], [1.34, 9.1, 43.3], [1.17, 7.64, 43.5], [0.2, 7.31, 42.34], [6.87, 8.25, 42.33], [5.95, 7.92, 40.99], [1.08, 7.62, 41.01], [0.2, 7.31, 39.75], [6.84, 8.24, 39.75], [1.53, 9.16, 38.48], [1.09, 7.62, 38.48], [0.2, 7.31, 37.22], [6.84, 8.24, 37.22], [5.96, 7.93, 35.95], [1.09, 7.62, 35.95], [0.2, 7.31, 34.68], [6.84, 8.24, 34.68], [5.96, 7.94, 33.41], [1.09, 7.62, 33.43], [0.2, 7.33, 32.12], [6.86, 8.24, 32.12], [5.89, 7.9, 30.91], [1.13, 7.65, 30.98], [4.89, 10.33, 43.3], [4.71, 8.88, 43.5], [3.74, 8.54, 42.34], [2.45, 9.48, 42.33], [1.52, 9.16, 40.99], [4.63, 8.85, 41.01], [3.75, 8.54, 39.75], [2.42, 9.47, 39.75], [5.08, 10.39, 38.48], [4.63, 8.85, 38.48], [3.75, 8.54, 37.22], [2.42, 9.47, 37.22], [1.53, 9.16, 35.95], [4.63, 8.85, 35.95], [3.75, 8.54, 34.68], [2.42, 9.47, 34.68], [1.53, 9.16, 33.43], [4.63, 8.86, 33.42], [3.77, 8.55, 32.1], [2.44, 9.48, 32.1], [1.32, 9.1, 31.14], [4.71, 8.88, 30.93], [2.23, 6.63, 43.3], [2.05, 5.17, 43.5], [1.08, 4.84, 42.34], [7.76, 5.78, 42.33], [6.84, 5.46, 40.99], [1.97, 5.15, 41.01], [1.09, 4.84, 39.75], [7.73, 5.77, 39.75], [2.42, 6.69, 38.48], [1.97, 5.15, 38.48], [1.09, 4.84, 37.22], [7.73, 5.77, 37.22], [6.85, 5.46, 35.95], [1.97, 5.15, 35.95], [1.09, 4.84, 34.68], [7.73, 5.77, 34.68], [6.84, 5.46, 33.45], [1.98, 5.15, 33.41], [1.11, 4.85, 32.1], [7.77, 5.78, 32.11], [6.67, 5.38, 31.17], [2.05, 5.18, 30.9], [5.77, 7.86, 43.3], [5.6, 6.41, 43.5], [4.63, 6.07, 42.34], [3.33, 7.01, 42.33], [2.41, 6.69, 40.99], [5.51, 6.39, 41.01], [4.63, 6.08, 39.75], [3.3, 7.0, 39.75], [5.96, 7.93, 38.48], [5.52, 6.39, 38.48], [4.63, 6.08, 37.22], [3.3, 7.0, 37.22], [2.42, 6.69, 35.95], [5.52, 6.39, 35.95], [4.63, 6.08, 34.68], [3.3, 7.0, 34.68], [2.42, 6.7, 33.41], [5.51, 6.38, 33.42], [4.62, 6.08, 32.13], [3.34, 7.02, 32.13], [2.35, 6.73, 30.94], [5.57, 6.36, 30.95], [3.12, 4.16, 43.3], [2.94, 2.71, 43.5], [1.97, 2.37, 42.34], [0.67, 3.31, 42.33], [7.73, 2.99, 40.99], [2.86, 2.68, 41.01], [1.97, 2.38, 39.75], [0.64, 3.3, 39.75], [3.3, 4.23, 38.48], [2.86, 2.69, 38.48], [1.97, 2.38, 37.22], [0.64, 3.3, 37.22], [7.73, 2.99, 35.95], [2.86, 2.69, 35.95], [1.97, 2.38, 34.68], [0.64, 3.3, 34.68], [7.73, 2.99, 33.44], [2.85, 2.68, 33.42], [1.97, 2.37, 32.1], [0.68, 3.32, 32.1], [7.55, 2.92, 31.14], [2.94, 2.7, 30.92], [6.66, 5.39, 43.3], [6.48, 3.94, 43.5], [5.51, 3.61, 42.34], [4.22, 4.54, 42.33], [3.3, 4.22, 40.99], [6.4, 3.92, 41.01], [5.52, 3.61, 39.75], [4.19, 4.54, 39.75], [6.85, 5.46, 38.48], [6.4, 3.92, 38.48], [5.52, 3.61, 37.22], [4.19, 4.54, 37.22], [3.3, 4.23, 35.95], [6.4, 3.92, 35.95], [5.52, 3.61, 34.68], [4.19, 4.54, 34.68], [3.29, 4.22, 33.44], [6.4, 3.91, 33.42], [5.5, 3.6, 32.1], [4.2, 4.54, 32.11], [3.11, 4.15, 31.12], [6.49, 3.94, 30.92], [4.0, 1.69, 43.3], [3.83, 0.24, 43.5], [2.86, 11.01, 42.34], [1.56, 0.84, 42.33], [0.64, 0.52, 40.99], [3.74, 0.22, 41.01], [2.86, 11.01, 39.75], [1.53, 0.84, 39.75], [4.19, 1.76, 38.48], [3.74, 0.22, 38.48], [2.86, 11.01, 37.22], [1.53, 0.84, 37.22], [0.65, 0.53, 35.95], [3.74, 0.22, 35.95], [2.86, 11.01, 34.68], [1.53, 0.84, 34.68], [0.63, 0.52, 33.44], [3.74, 0.22, 33.43], [2.85, 11.0, 32.1], [1.55, 0.85, 32.1], [0.45, 0.46, 31.13], [3.81, 0.24, 30.93], [7.55, 2.93, 43.3], [7.37, 1.47, 43.5], [6.4, 1.14, 42.34], [5.1, 2.08, 42.33], [4.18, 1.76, 40.99], [7.29, 1.45, 41.01], [6.4, 1.14, 39.75], [5.07, 2.07, 39.75], [7.73, 2.99, 38.48], [7.29, 1.45, 38.48], [6.4, 1.14, 37.22], [5.07, 2.07, 37.22], [4.19, 1.76, 35.95], [7.29, 1.45, 35.95], [6.4, 1.14, 34.68], [5.07, 2.07, 34.68], [4.18, 1.75, 33.44], [7.28, 1.45, 33.42], [6.39, 1.14, 32.09], [5.1, 2.08, 32.1], [4.0, 1.68, 31.13], [7.37, 1.48, 30.91]], "relaxed_positions_A": [[0.99, 2.11, 6.9], [2.98, 0.49, 7.65], [2.98, 5.05, 7.85], [0.99, 9.66, 8.87], [0.99, 3.84, 9.07], [2.98, 7.55, 9.64], [2.98, 1.47, 10.0], [0.99, 6.19, 10.82], [0.99, 10.81, 11.23], [2.98, 9.01, 11.87], [1.0, 3.41, 12.69], [2.99, 5.19, 13.3], [2.99, 0.63, 13.74], [1.0, 6.98, 14.57], [1.0, 1.94, 14.96], [2.99, 9.17, 15.29], [2.99, 4.12, 15.68], [1.0, 10.47, 16.51], [1.0, 5.91, 16.95], [2.99, 7.69, 17.56], [1.0, 2.14, 18.38], [2.99, 0.36, 18.99], [2.99, 4.92, 19.43], [1.0, 9.67, 20.26], [1.0, 3.62, 20.65], [2.99, 7.49, 20.98], [2.99, 1.43, 21.37], [1.0, 6.18, 22.2], [1.0, 10.74, 22.64], [2.99, 8.96, 23.25], [0.98, 3.48, 24.03], [2.92, 5.36, 24.75], [2.99, 0.65, 25.03], [0.91, 7.03, 26.02], [0.94, 2.09, 26.23], [2.99, 9.57, 26.62], [2.84, 4.14, 27.13], [1.02, 10.59, 27.93], [1.01, 5.87, 28.37], [3.01, 7.39, 29.1], [4.98, 2.11, 6.9], [6.97, 0.49, 7.65], [6.97, 5.05, 7.85], [4.98, 9.66, 8.87], [4.97, 3.84, 9.07], [6.97, 7.55, 9.64], [6.97, 1.47, 10.0], [4.98, 6.19, 10.82], [4.98, 10.81, 11.23], [6.97, 9.01, 11.87], [4.98, 3.41, 12.69], [6.98, 5.19, 13.3], [6.98, 0.63, 13.74], [4.98, 6.98, 14.57], [4.98, 1.94, 14.96], [6.98, 9.17, 15.29], [6.98, 4.12, 15.68], [4.98, 10.47, 16.51], [4.98, 5.91, 16.95], [6.98, 7.69, 17.56], [4.98, 2.14, 18.38], [6.98, 0.36, 18.99], [6.98, 4.92, 19.43], [4.98, 9.67, 20.26], [4.98, 3.62, 20.65], [6.98, 7.49, 20.98], [6.98, 1.43, 21.37], [4.98, 6.18, 22.2], [4.98, 10.74, 22.64], [6.98, 8.96, 23.25], [4.88, 3.52, 24.09], [6.89, 5.35, 24.73], [6.89, 0.67, 25.07], [4.95, 6.96, 26.0], [4.99, 2.04, 26.28], [6.93, 9.41, 26.75], [6.97, 4.01, 27.02], [4.95, 10.66, 27.97], [5.05, 5.93, 28.47], [6.79, 7.83, 29.0], [0.47, 0.47, 43.32], [0.29, 10.12, 43.52], [7.29, 9.79, 42.36], [6.0, 10.72, 42.34], [5.07, 10.4, 41.01], [0.21, 10.1, 41.02], [7.3, 9.79, 39.77], [5.97, 10.71, 39.77], [0.65, 0.54, 38.5], [0.21, 10.1, 38.5], [7.3, 9.79, 37.23], [5.97, 10.71, 37.23], [5.08, 10.41, 35.96], [0.21, 10.1, 35.96], [7.3, 9.79, 34.69], [5.97, 10.71, 34.69], [5.07, 10.4, 33.45], [0.2, 10.1, 33.44], [7.27, 9.78, 32.11], [5.98, 10.73, 32.12], [4.89, 10.34, 31.11], [0.26, 10.13, 30.96], [1.35, 9.11, 43.32], [1.18, 7.65, 43.52], [0.2, 7.32, 42.36], [6.88, 8.26, 42.34], [5.96, 7.94, 41.01], [1.09, 7.63, 41.02], [0.21, 7.32, 39.77], [6.85, 8.25, 39.77], [1.54, 9.17, 38.5], [1.09, 7.63, 38.5], [0.21, 7.32, 37.23], [6.85, 8.25, 37.23], [5.97, 7.94, 35.96], [1.09, 7.63, 35.96], [0.21, 7.32, 34.69], [6.85, 8.25, 34.69], [5.97, 7.94, 33.42], [1.09, 7.63, 33.45], [0.2, 7.34, 32.12], [6.87, 8.25, 32.13], [5.89, 7.91, 30.95], [1.14, 7.68, 30.98], [4.89, 10.34, 43.32], [4.72, 8.89, 43.52], [3.75, 8.55, 42.36], [2.45, 9.49, 42.34], [1.53, 9.17, 41.01], [4.63, 8.86, 41.02], [3.75, 8.56, 39.77], [2.42, 9.48, 39.77], [5.08, 10.41, 38.5], [4.64, 8.86, 38.5], [3.75, 8.56, 37.23], [2.42, 9.48, 37.23], [1.54, 9.17, 35.96], [4.64, 8.86, 35.96], [3.75, 8.56, 34.69], [2.42, 9.48, 34.69], [1.53, 9.17, 33.44], [4.64, 8.87, 33.44], [3.77, 8.55, 32.11], [2.45, 9.49, 32.11], [1.34, 9.12, 31.14], [4.71, 8.89, 30.94], [2.24, 6.64, 43.32], [2.06, 5.19, 43.52], [1.09, 4.85, 42.36], [7.77, 5.79, 42.34], [6.85, 5.47, 41.01], [1.98, 5.16, 41.02], [1.1, 4.85, 39.77], [7.74, 5.78, 39.77], [2.42, 6.7, 38.5], [1.98, 5.16, 38.5], [1.1, 4.85, 37.23], [7.74, 5.78, 37.23], [6.85, 5.47, 35.96], [1.98, 5.16, 35.96], [1.1, 4.85, 34.69], [7.74, 5.78, 34.69], [6.84, 5.47, 33.45], [1.98, 5.17, 33.43], [1.1, 4.86, 32.11], [7.77, 5.79, 32.12], [6.68, 5.39, 31.18], [2.06, 5.19, 30.91], [5.78, 7.87, 43.32], [5.6, 6.42, 43.52], [4.63, 6.09, 42.36], [3.34, 7.02, 42.34], [2.42, 6.7, 41.01], [5.52, 6.4, 41.02], [4.64, 6.09, 39.77], [3.31, 7.01, 39.77], [5.97, 7.94, 38.5], [5.52, 6.4, 38.5], [4.64, 6.09, 37.23], [3.31, 7.01, 37.23], [2.42, 6.7, 35.96], [5.52, 6.4, 35.96], [4.64, 6.09, 34.69], [3.31, 7.01, 34.69], [2.42, 6.72, 33.43], [5.52, 6.39, 33.44], [4.62, 6.09, 32.13], [3.34, 7.03, 32.14], [2.35, 6.74, 30.96], [5.58, 6.37, 30.96], [3.12, 4.17, 43.32], [2.95, 2.72, 43.52], [1.98, 2.39, 42.36], [0.68, 3.32, 42.34], [7.73, 3.0, 41.01], [2.86, 2.7, 41.02], [1.98, 2.39, 39.77], [0.65, 3.31, 39.77], [3.31, 4.24, 38.5], [2.87, 2.7, 38.5], [1.98, 2.39, 37.23], [0.65, 3.31, 37.23], [7.74, 3.0, 35.96], [2.87, 2.7, 35.96], [1.98, 2.39, 34.69], [0.65, 3.31, 34.69], [7.73, 3.0, 33.45], [2.86, 2.69, 33.43], [1.96, 2.38, 32.1], [0.68, 3.32, 32.11], [7.56, 2.93, 31.13], [2.94, 2.71, 30.93], [6.67, 5.41, 43.32], [6.49, 3.95, 43.52], [5.52, 3.62, 42.36], [4.22, 4.56, 42.34], [3.3, 4.24, 41.01], [6.41, 3.93, 41.02], [5.52, 3.62, 39.77], [4.19, 4.55, 39.77], [6.85, 5.47, 38.5], [6.41, 3.93, 38.5], [5.52, 3.62, 37.23], [4.19, 4.55, 37.23], [3.31, 4.24, 35.96], [6.41, 3.93, 35.96], [5.52, 3.62, 34.69], [4.19, 4.55, 34.69], [3.29, 4.23, 33.45], [6.4, 3.93, 33.43], [5.5, 3.61, 32.11], [4.21, 4.55, 32.12], [3.12, 4.16, 31.13], [6.5, 3.95, 30.93], [4.01, 1.71, 43.32], [3.83, 0.25, 43.52], [2.86, 11.02, 42.36], [1.57, 0.86, 42.34], [0.65, 0.53, 41.01], [3.75, 0.23, 41.02], [2.87, 11.02, 39.77], [1.54, 0.85, 39.77], [4.2, 1.77, 38.5], [3.75, 0.23, 38.5], [2.87, 11.02, 37.23], [1.54, 0.85, 37.23], [0.65, 0.54, 35.96], [3.75, 0.23, 35.96], [2.87, 11.02, 34.69], [1.54, 0.85, 34.69], [0.64, 0.53, 33.45], [3.74, 0.23, 33.44], [2.85, 11.02, 32.1], [1.55, 0.86, 32.12], [0.46, 0.47, 31.14], [3.81, 0.26, 30.94], [7.55, 2.94, 43.32], [7.38, 1.49, 43.52], [6.4, 1.15, 42.36], [5.11, 2.09, 42.34], [4.19, 1.77, 41.01], [7.29, 1.46, 41.02], [6.41, 1.15, 39.77], [5.08, 2.08, 39.77], [7.74, 3.0, 38.5], [7.29, 1.46, 38.5], [6.41, 1.15, 37.23], [5.08, 2.08, 37.23], [4.2, 1.77, 35.96], [7.29, 1.46, 35.96], [6.41, 1.15, 34.69], [5.08, 2.08, 34.69], [4.18, 1.76, 33.45], [7.29, 1.46, 33.43], [6.39, 1.14, 32.1], [5.1, 2.09, 32.11], [4.0, 1.7, 31.13], [7.37, 1.49, 30.93]], "largest_force_eV_per_A": 0.138}, "notes_on_the_results": {"warnings": ["The comparison with measurements had no search of the whole zone, and took every spin–orbit shift from r²SCAN, so it doesn't test how the edges of Bi₂S₃ are found here."]}, "run_times": ["structure search with the learned potential PET-MAD and D3 (278 atoms): 841 s on 16 vCPUs (AMD EPYC).", "r²SCAN+rVV10 potentials and edges of a bulk crystal in our DFT code, 2 runs (2 to 20 atoms): 5 to 10 s each on 16 vCPUs (AMD EPYC, Intel Xeon).", "HSE06 band edges of a bulk crystal in our DFT code (20 atoms): 10 s on 60 vCPUs (AMD EPYC).", "HSE06 band edges of a bulk crystal in our DFT code (2 atoms): 6 s on 16 vCPUs (AMD EPYC).", "r²SCAN+rVV10 relaxation of a slab in our DFT code, 3 runs (80 to 278 atoms): 65 to 698 s each on 16 vCPUs (AMD EPYC, Intel Xeon).", "r²SCAN+rVV10 single point of a slab in our DFT code, 3 runs (80 to 278 atoms): 46 to 356 s each on 16 vCPUs (AMD EPYC, Intel Xeon).", "HSE06 band edges of Bi₂S₃, at listed points and over the zone, in our DFT code (20 atoms): 26 s on 16 vCPUs (AMD EPYC).", "HSE06 band edges of Bi₂S₃ over the zone, without and with spin–orbit coupling, each started from r²SCAN, in our DFT code (20 atoms): 191 s on 16 vCPUs (Intel Xeon).", "HSE06 band edges of BN, at listed points and over the zone, in our DFT code (2 atoms): 7 s on 16 vCPUs (AMD EPYC)."]}